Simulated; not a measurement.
{"formula": "Au2SiTe3", "space_group": "Cc", "property": "effective masses", "method": {"name": "r²SCAN+rVV10 without spin–orbit coupling or phonons, as the bare bands' conductivity masses, averaged over each edge's carriers at 300 K", "program": "The DFT code and BoltzTraP2 26.3.1", "known_error": "In our tests against HSE06 with spin–orbit coupling, r²SCAN's mean masses were 8% off for the electrons of 12 semiconductors and 13% off for the holes of nine, which were mostly too light."}, "notes": ["A carrier's mass is the harmonic mean over directions.", "The distance to the next band is the least at one k-point, among the states within 0.1 eV of the edge.", "Spin–orbit coupling on its heavy atoms can change the masses markedly.", "Coordinates of k are in the reciprocal axes of the conventional cell.", "The remaining notes are on the crystal's structure and ground state.", "Without spin–orbit coupling, a narrow gap in r²SCAN+rVV10 of a compound of Sb, Te, Hg or Tl can be too wide as well as too narrow."], "caution": "The crystal's structure or ground state is in some doubt; see the notes after the results.", "structure": {"cell": {"a": 7.073, "b": 13.475, "c": 7.013, "beta": 91.75}, "sites": [["Au", "4a", 0, 0.1514, 0], ["Au", "4a", 0.1806, 0.2685, 0.7203], ["Si", "4a", 0.1431, 0.4278, 0.1469], ["Te", "4a", 0.4959, 0.438, 0.1656], ["Te", "4a", 0.4744, 0.0716, 0.317], ["Te", "4a", 0.5451, 0.2326, 0.8042]], "relaxed_in": "r²SCAN+rVV10", "starting_structure": "a guess, made by putting other elements into another crystal's structure, and relaxing or resizing it with learned potentials"}, "values": {"electron_mass_mₑ": 0.6, "electron_masses_by_direction_mₑ": {"at 10° from [101]": 0.33, "at 10° from [10−1]": 0.83, "along b": 1.4}, "electron_density_of_states_mass_mₑ": 1.7, "effective_density_of_conduction_states_at_300_K_per_cm3": 5.5e+19, "conduction_bottom_at": "zone-boundary point k = (0.5, 0.5, −0.5)", "distance_to_the_next_conduction_band_eV": 0.01, "hole_mass_mₑ": 0.95, "hole_masses_by_direction_mₑ": {"at 3° from the normal to the ab plane": 0.64, "along b": 1.1, "at 3° from a": 1.5}, "hole_density_of_states_mass_mₑ": 3.5, "effective_density_of_valence_states_at_300_K_per_cm3": 1.6e+20, "valence_top_at": "near k = (0.45, 0.72, −0.43)", "distance_to_the_next_valence_band_eV": 0.01}, "ground_state": {"method": "r²SCAN+rVV10", "program": "dft", "energy_above_hull_meV_per_atom": 72, "magnetic_order": "none"}, "notes_on_the_results": {"notes": ["The valence band comes within 0.02 eV of its top at the zone-boundary point k = (0.5, 0.5, −0.5) too.", "The remaining notes are on the crystal's structure and ground state.", "The crystal's relaxation moved far from the starting structure."]}, "run_times": {"this_property": ["r²SCAN+rVV10 single point with band energies, 5 runs (12 atoms, 32 k-points): from 14 s (bands at 55 k-points) to 66 s (bands at 320 k-points) on 16 vCPUs (AMD EPYC), summing to 4.0 min.", "r²SCAN+rVV10 single point with band energies, 2 runs (12 atoms, 32 k-points): 12 s (bands at 1 k-point) and 20 s (bands at 17 k-points) on 4 vCPUs (AMD EPYC).", "BoltzTraP2, band interpolation and Boltzmann transport (12 atoms, 5 bands, 581 irreducible k-points): 29 s on 4 vCPUs (AMD EPYC).", "Together these used 68 vCPU-minutes."]}}